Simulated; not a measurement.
{"material": "P6₃/mmc Zr(0001) on I4mm BaSrTi₂O₆(100) [perovskite (110)]", "family": "metals on semiconductors and insulators", "design": {"substrate": "BaSrTi2O6", "film": "Zr", "fit": 1}, "method": "One abrupt interface between two stoichiometric slabs in vacuum, at 0 K, with the film strained to the substrate. Indices are on the axes of each space group's standard setting. Each crystal was relaxed beforehand in r²SCAN+rVV10 in VASP. The learned potential PET-MAD ranked its faces and endings, and with D3 chose the arrangement, and but for magnetic metals and some other magnets set the film's thinning and inner displacements and each slab's far face, which DFT holds as they are. r²SCAN+rVV10 in our DFT code (PAW, 480 eV, dipole correction) relaxed up to 6 Å on each side of the interface, and the same atoms of each slab alone, for up to three pairs of endings. The values are those of the pair with the highest work of separation less the cost of its two cuts, which is the potential's less what the bare slabs gain in DFT. Band edges are those of the unstrained bulk crystals in HSE06, plus any spin–orbit shift from r²SCAN in VASP, lined up by the atoms' potentials in each slab's middle, and followed to the interface along any field there.", "check_against_measurements": {"summary": "The barriers were compared with published measurements on 249 pairs, whatever face was measured and with a pair's two barriers related by its measured gap, and were 0.45 eV off for electrons and 0.53 for holes (root mean square), with the largest misses on wide gaps. Their differences between two substrates under one metal beat predicting none, though for electrons only narrowly without the gaps of over 5 eV, but those between two metals on one substrate didn't: they were 0.44 eV off against 0.38, though 70% of those measured at 0.2 eV or more had the right sign. The works were compared with those of 62 pairs, mostly from liquid drops on ceramics or glass and then raised by 28% (the median by which the solid metals' calculated surface energies exceed their liquids' measured surface tensions), and were 0.76 J/m² too high on average, most of all on nitrides, SiC and diamond, and their differences were worse than predicting none (1.04 against 0.54 J/m²). The dipole is unchecked. Where two metals' barriers were calculated to differ by 0.65 eV or more, the measured difference was typically a third of that, so a ranking of metals is the calculation's, and may not hold in real contacts. The 25 electron barriers that were calculated at 0.6 eV or less, with 1.5 eV or more for holes, were 0.5 eV too low on average. About a fifth of the library was added after this comparison: most of its magnets, ordered alloys and semimetals, every crystal of over 24 atoms, and those with Pr, Nd or a noble gas. Eleven electron barriers with those metals, seven of them Cr's, were then 0.77 eV off, or 0.43 without Cr on BN, which was 2.2 eV too low. Three more were stopped unfinished.", "properties": {"electron barrier": {"bar": "missed, with an error in a change of substrate of 0.63 eV, against a bar of 0.40 and 1.31 for predicting no change", "least_change_taken_as_resolved": "0.65 eV"}, "hole barrier": {"bar": "missed, with an error in a change of substrate of 0.80 eV, against a bar of 0.40 and 1.71 for predicting no change", "least_change_taken_as_resolved": "0.8 eV"}}, "failed": {"a barrier's change between two metals on one substrate": "an error of 0.44 eV, against a bar of 0.40 and 0.38 for predicting no change", "work of separation": "an error in a change of 1.04 J/m², against a bar of 0.45 and 0.54 for predicting no change"}}, "known_limit": "Against measurements of liquid metals on crystals with a gap, this method's works of separation did worse than predicting no change. They are those of ideal, clean faces, and can be many times the measured ones, above all on diamond, SiC and nitrides. Our DFT code often warns that a k-mesh, which is shifted off Γ, lacks the crystal's symmetry. For 107 bulk crystals with that warning, the HSE06 gaps were within 0.1 eV of VASP's. Its effect on the slabs is untested.", "warnings": ["BaSrTi₂O₆ is a small ordered cell, which stands for a crystal whose mixed atoms are usually disordered. Its gap and band edges may differ from a random one's by a few tenths of an eV.", "Nothing tests how far the two crystals would react in time, or whether this interface could be grown. Other faces, endings or oxygen contents can give very different values."], "caution": "Some of these results are doubtful; see the notes after them.", "substrate": {"formula": "BaSrTi2O6", "space_group": "I4mm", "lattice_lengths_A": [5.577, 5.577, 7.928], "face": "(100)", "cells_in_the_ending": 1, "outer_planes_before_relaxing": "O₂, BaSrTi₂O₂ at 1.4 Å, O₄ at 2.8 Å (the cut goes through a plane of O₄, and leaves it partly filled, with O₂)", "on_the_relaxed_bare_face": "each element's outermost atom lies at a depth of 0.0 Å for O, 0.9 Å for Ba, 1.1 Å for Sr and 1.2 Å for Ti", "hse06_gap_eV": 3.31, "r2scan_rvv10_gap_without_spin_orbit_coupling_eV": 2.23, "spin_orbit_coupling_included": true, "bare_ionisation_energy_eV": 7.02, "bare_electron_affinity_eV": 3.72}, "film": {"formula": "Zr", "space_group": "P6_3/mmc", "lattice_lengths_A": [3.236, 3.236, 5.14], "face": "(0001)", "cells_in_the_ending": 1, "outer_planes_before_relaxing": "Zr, Zr at 2.6 Å", "note": "The lattice lengths are the unstrained crystal's, and the bare levels the strained film's.", "bare_work_function_eV": 4.41}, "fit": "10 cells of Zr(0001) on 2 of BaSrTi₂O₆(100), with [1-100] along [010], in 88.4 Å² and 190 atoms; the film is strained by −0.5% and −2.0% in the plane and +0.8% along its normal", "values": {"electron_barrier_eV": 0.04, "hole_barrier_eV": 3.27, "work_of_separation_J_per_m2": 2.68, "shortest_distance_across_A": 2.12, "interface_dipole_eV": 0.66}, "standard_errors": {"electron_barrier_eV": 0.2, "hole_barrier_eV": 0.2, "interface_dipole_eV": 0.2}, "definitions": {"electron_barrier_eV": "The substrate's conduction edge less the Fermi level.", "hole_barrier_eV": "The Fermi level less the substrate's valence edge.", "work_of_separation_J_per_m2": "The energy to part the interface into two relaxed slabs, with the film still strained.", "shortest_distance_across_A": "The shortest distance between an atom of the substrate and one of the film.", "interface_dipole_eV": "How far joining raises the film's levels against the substrate's, from where a common vacuum level puts them.", "standard_errors": "Rough allowances for tied endings, a field in a slab, charge in r²SCAN's bands or a semimetal's gap on the k-mesh. They aren't statistical, and leave out the method's own error."}, "search": ["the learned potential PET-MAD, with D3's dispersion, relaxed 32 placings, and has a work of separation of 2.87 J/m² for this one", "BaSrTi₂O₆ ends, before relaxing and in one cell of its face, in O₂, BaSrTi₂O₂ at 1.4 Å, O₄ at 2.8 Å (the cut goes through a plane of O₄, and leaves it partly filled, with O₂)", "Zr ends, before relaxing and in one cell of its face, in Zr, Zr at 2.6 Å", "BaSrTi₂O₆'s indices are on its ordered cell's axes, and its (100) is the (110) face of its parent perovskite"], "other_endings": [], "bonding": "shortest distance across 2.12 Å (Zr–O, the film's atom first); contacts within 1.17 times their covalent radii and 0.7 Å of both atoms' shortest: Zr–O 17.0 per nm² at 2.12–2.36 Å", "structure": {"cell_A": [[5.577, 0.0, 0.0], [0.0, 15.856, 0.0], [0.0, 0.0, 44.8]], "symbols": "O O Ba Sr Ti Ti O O O O O O Ba Sr Ti Ti O O O O O O Ba Sr Ti Ti O O O O O O Ba Sr Ti Ti O O O O O O Ba Sr Ti Ti O O O O O O Ba Sr Ti Ti O O O O O O Ba Sr Ti Ti O O O O O O Ba Sr Ti Ti O O O O O O Ba Sr Ti Ti O O O O O O Ba Sr Ti Ti O O O O O O Ba Sr Ti Ti O O O O O O Ba Sr Ti Ti O O O O O O Ba Sr Ti Ti O O O O O O Ba Sr Ti Ti O O O O Zr Zr Zr Zr Zr Zr Zr Zr Zr Zr Zr Zr Zr Zr Zr Zr Zr Zr Zr Zr Zr Zr Zr Zr Zr Zr Zr Zr Zr Zr Zr Zr Zr Zr Zr Zr Zr Zr Zr Zr Zr Zr Zr Zr Zr Zr Zr Zr Zr Zr", "substrate_atoms": 140, "positions_from_the_learned_potential_A": [[1.21, 2.05, 6.9], [4.34, 5.78, 6.9], [5.57, 7.88, 7.82], [5.55, 3.92, 8.07], [3.04, 5.9, 8.07], [2.51, 1.96, 8.06], [2.77, 7.87, 7.94], [2.8, 3.89, 8.06], [4.06, 5.95, 9.56], [1.21, 5.86, 9.25], [1.5, 1.87, 9.55], [4.34, 1.91, 9.27], [2.77, 3.93, 10.83], [2.8, 7.92, 10.82], [5.52, 1.98, 10.78], [0.05, 5.98, 10.78], [5.57, 3.87, 10.78], [0.02, 7.84, 10.79], [1.4, 1.91, 12.19], [4.18, 1.91, 12.19], [4.19, 5.87, 12.19], [1.39, 5.87, 12.19], [0.0, 7.89, 13.59], [0.0, 3.95, 13.59], [2.79, 5.95, 13.59], [2.79, 1.98, 13.59], [2.79, 7.84, 13.59], [2.79, 3.88, 13.59], [4.19, 5.87, 14.98], [1.39, 5.87, 14.98], [1.4, 1.91, 14.98], [4.18, 1.91, 14.98], [2.79, 3.93, 16.37], [2.79, 7.92, 16.37], [0.0, 1.98, 16.37], [0.0, 5.95, 16.37], [0.0, 3.88, 16.37], [0.0, 7.84, 16.37], [1.4, 1.91, 17.76], [4.18, 1.91, 17.76], [4.19, 5.87, 17.77], [1.39, 5.87, 17.77], [0.0, 7.89, 19.16], [0.0, 3.95, 19.16], [2.79, 5.95, 19.16], [2.79, 1.98, 19.16], [2.79, 7.84, 19.16], [2.79, 3.88, 19.16], [4.17, 5.94, 20.63], [1.4, 5.93, 20.61], [1.42, 1.92, 20.6], [4.18, 1.91, 20.57], [2.79, 3.93, 21.89], [2.77, 7.9, 21.88], [5.57, 1.93, 21.88], [0.01, 5.91, 21.93], [5.57, 3.93, 21.94], [0.03, 7.89, 22.1], [1.36, 1.96, 23.41], [4.2, 1.93, 23.34], [4.21, 5.89, 23.49], [1.38, 5.86, 23.45], [0.01, 7.86, 24.8], [5.57, 3.88, 24.52], [2.79, 5.79, 24.69], [2.79, 1.92, 24.59], [2.81, 7.56, 25.36], [2.88, 3.83, 24.84], [1.4, 5.3, 26.34], [3.97, 1.84, 26.29], [1.21, 9.98, 6.9], [4.34, 13.71, 6.9], [5.57, 15.81, 7.82], [5.55, 11.84, 8.07], [3.04, 13.82, 8.07], [2.51, 9.89, 8.06], [2.77, 15.79, 7.94], [2.8, 11.82, 8.06], [4.06, 13.88, 9.56], [1.21, 13.79, 9.25], [1.5, 9.79, 9.55], [4.34, 9.83, 9.27], [2.77, 11.86, 10.83], [2.8, 15.84, 10.82], [5.52, 9.91, 10.78], [0.05, 13.91, 10.78], [5.57, 11.8, 10.78], [0.02, 15.77, 10.79], [1.4, 9.84, 12.19], [4.18, 9.84, 12.19], [4.19, 13.8, 12.19], [1.39, 13.8, 12.19], [0.0, 15.82, 13.59], [0.0, 11.88, 13.59], [2.79, 13.88, 13.59], [2.79, 9.91, 13.59], [2.79, 15.77, 13.59], [2.79, 11.81, 13.59], [4.19, 13.8, 14.98], [1.39, 13.8, 14.98], [1.4, 9.84, 14.98], [4.18, 9.84, 14.98], [2.79, 11.86, 16.37], [2.79, 15.85, 16.37], [0.0, 9.91, 16.37], [0.0, 13.88, 16.37], [0.0, 11.81, 16.37], [0.0, 15.77, 16.37], [1.4, 9.84, 17.76], [4.18, 9.84, 17.76], [4.19, 13.8, 17.77], [1.39, 13.8, 17.77], [0.0, 15.82, 19.16], [0.0, 11.88, 19.16], [2.79, 13.88, 19.16], [2.79, 9.91, 19.16], [2.79, 15.77, 19.16], [2.79, 11.81, 19.16], [4.17, 13.81, 20.61], [1.41, 13.8, 20.61], [1.43, 9.83, 20.7], [4.19, 9.83, 20.67], [2.78, 11.82, 21.96], [2.79, 15.81, 21.82], [5.53, 9.84, 21.99], [0.01, 13.82, 21.91], [0.0, 11.82, 22.03], [0.02, 15.8, 21.96], [1.45, 9.9, 23.75], [4.23, 9.87, 23.6], [4.2, 13.83, 23.45], [1.36, 13.78, 23.46], [5.57, 15.85, 24.63], [5.55, 11.91, 24.56], [2.79, 13.93, 24.67], [2.81, 10.04, 25.0], [2.81, 15.85, 24.81], [2.89, 11.97, 25.11], [1.49, 14.29, 26.36], [4.33, 9.75, 26.62], [5.42, 11.34, 37.9], [0.8, 9.75, 35.46], [5.42, 11.34, 32.84], [0.73, 9.76, 30.41], [5.46, 11.21, 27.85], [5.42, 14.51, 37.9], [0.8, 12.92, 35.46], [5.42, 14.51, 32.84], [0.88, 12.89, 30.23], [5.41, 14.29, 27.72], [2.63, 12.92, 37.9], [3.59, 11.34, 35.46], [2.63, 12.93, 32.84], [3.61, 11.43, 30.23], [2.61, 12.71, 27.26], [5.42, 1.82, 37.9], [0.8, 0.24, 35.46], [5.42, 1.83, 32.84], [0.86, 0.22, 30.16], [5.57, 1.9, 27.69], [2.63, 0.24, 37.9], [3.59, 14.51, 35.46], [2.63, 0.24, 32.84], [3.58, 14.52, 30.13], [2.7, 0.15, 27.09], [5.42, 5.0, 37.9], [0.8, 3.41, 35.46], [5.42, 5.0, 32.84], [0.89, 3.42, 30.19], [5.41, 5.15, 27.77], [2.63, 3.41, 37.9], [3.59, 1.83, 35.46], [2.63, 3.41, 32.84], [3.63, 1.83, 30.11], [2.7, 3.58, 27.05], [5.42, 8.17, 37.9], [0.8, 6.58, 35.46], [5.42, 8.17, 32.84], [0.86, 6.61, 30.29], [5.42, 8.26, 27.97], [2.63, 6.58, 37.9], [3.59, 5.0, 35.46], [2.63, 6.58, 32.84], [3.59, 4.97, 30.17], [2.62, 6.72, 27.45], [2.63, 9.75, 37.9], [3.59, 8.17, 35.46], [2.63, 9.76, 32.84], [3.59, 8.1, 30.3], [2.62, 9.72, 27.98]], "relaxed_positions_A": [[1.21, 2.05, 6.9], [4.34, 5.78, 6.9], [5.57, 7.88, 7.82], [5.55, 3.92, 8.07], [3.04, 5.9, 8.07], [2.51, 1.96, 8.06], [2.77, 7.87, 7.94], [2.8, 3.89, 8.06], [4.06, 5.95, 9.56], [1.21, 5.86, 9.25], [1.5, 1.87, 9.55], [4.34, 1.91, 9.27], [2.77, 3.93, 10.83], [2.8, 7.92, 10.82], [5.52, 1.98, 10.78], [0.05, 5.98, 10.78], [5.57, 3.87, 10.78], [0.02, 7.84, 10.79], [1.4, 1.91, 12.19], [4.18, 1.91, 12.19], [4.19, 5.87, 12.19], [1.39, 5.87, 12.19], [0.0, 7.89, 13.59], [0.0, 3.95, 13.59], [2.79, 5.95, 13.59], [2.79, 1.98, 13.59], [2.79, 7.84, 13.59], [2.79, 3.88, 13.59], [4.19, 5.87, 14.98], [1.39, 5.87, 14.98], [1.4, 1.91, 14.98], [4.18, 1.91, 14.98], [2.79, 3.93, 16.37], [2.79, 7.92, 16.37], [0.0, 1.98, 16.37], [0.0, 5.95, 16.37], [0.0, 3.88, 16.37], [0.0, 7.84, 16.37], [1.4, 1.91, 17.76], [4.18, 1.91, 17.76], [4.19, 5.87, 17.77], [1.39, 5.87, 17.77], [0.0, 7.89, 19.16], [0.0, 3.95, 19.16], [2.79, 5.95, 19.16], [2.79, 1.98, 19.16], [2.79, 7.84, 19.16], [2.79, 3.88, 19.16], [4.17, 5.93, 20.64], [1.4, 5.93, 20.63], [1.42, 1.91, 20.6], [4.18, 1.91, 20.59], [2.8, 3.94, 21.91], [2.79, 7.89, 21.89], [5.58, 1.93, 21.87], [0.01, 5.91, 21.94], [5.58, 3.91, 21.93], [0.01, 7.89, 22.08], [1.38, 1.95, 23.41], [4.21, 1.94, 23.39], [4.21, 5.84, 23.53], [1.38, 5.83, 23.49], [0.01, 7.88, 24.75], [5.6, 3.91, 24.51], [2.79, 5.9, 24.74], [2.81, 1.91, 24.59], [2.79, 7.83, 24.87], [2.85, 3.82, 24.91], [1.5, 5.44, 26.38], [3.86, 1.79, 26.36], [1.21, 9.98, 6.9], [4.34, 13.71, 6.9], [5.57, 15.81, 7.82], [5.55, 11.84, 8.07], [3.04, 13.82, 8.07], [2.51, 9.89, 8.06], [2.77, 15.79, 7.94], [2.8, 11.82, 8.06], [4.06, 13.88, 9.56], [1.21, 13.79, 9.25], [1.5, 9.79, 9.55], [4.34, 9.83, 9.27], [2.77, 11.86, 10.83], [2.8, 15.84, 10.82], [5.52, 9.91, 10.78], [0.05, 13.91, 10.78], [5.57, 11.8, 10.78], [0.02, 15.77, 10.79], [1.4, 9.84, 12.19], [4.18, 9.84, 12.19], [4.19, 13.8, 12.19], [1.39, 13.8, 12.19], [0.0, 15.82, 13.59], [0.0, 11.88, 13.59], [2.79, 13.88, 13.59], [2.79, 9.91, 13.59], [2.79, 15.77, 13.59], [2.79, 11.81, 13.59], [4.19, 13.8, 14.98], [1.39, 13.8, 14.98], [1.4, 9.84, 14.98], [4.18, 9.84, 14.98], [2.79, 11.86, 16.37], [2.79, 15.85, 16.37], [0.0, 9.91, 16.37], [0.0, 13.88, 16.37], [0.0, 11.81, 16.37], [0.0, 15.77, 16.37], [1.4, 9.84, 17.76], [4.18, 9.84, 17.76], [4.19, 13.8, 17.77], [1.39, 13.8, 17.77], [0.0, 15.82, 19.16], [0.0, 11.88, 19.16], [2.79, 13.88, 19.16], [2.79, 9.91, 19.16], [2.79, 15.77, 19.16], [2.79, 11.81, 19.16], [4.17, 13.82, 20.62], [1.41, 13.82, 20.61], [1.42, 9.83, 20.67], [4.18, 9.83, 20.66], [2.78, 11.82, 21.94], [2.79, 15.81, 21.81], [5.57, 9.86, 21.96], [0.0, 13.82, 21.9], [-0.0, 11.84, 21.99], [0.02, 15.8, 21.98], [1.42, 9.95, 23.63], [4.23, 9.94, 23.58], [4.16, 13.82, 23.46], [1.33, 13.78, 23.48], [5.55, 15.83, 24.64], [5.55, 11.87, 24.57], [2.77, 13.86, 24.67], [2.82, 9.85, 24.86], [2.79, 15.84, 24.85], [2.82, 11.98, 25.17], [1.48, 14.25, 26.38], [4.17, 9.78, 26.6], [5.39, 11.32, 37.93], [0.77, 9.74, 35.49], [5.39, 11.32, 32.87], [0.68, 9.73, 30.4], [5.39, 11.21, 27.91], [5.39, 14.49, 37.93], [0.77, 12.91, 35.49], [5.39, 14.49, 32.87], [0.84, 12.9, 30.28], [5.42, 14.29, 27.72], [2.6, 12.91, 37.93], [3.56, 11.32, 35.49], [2.6, 12.91, 32.87], [3.55, 11.41, 30.25], [2.65, 12.74, 27.4], [5.39, 1.81, 37.93], [0.77, 0.22, 35.49], [5.39, 1.81, 32.87], [0.84, 0.18, 30.14], [5.49, 1.93, 27.74], [2.6, 0.22, 37.93], [3.56, 14.49, 35.49], [2.6, 0.22, 32.87], [3.53, 14.52, 30.09], [2.65, 0.12, 27.17], [5.39, 4.98, 37.93], [0.77, 3.39, 35.49], [5.39, 4.98, 32.87], [0.91, 3.44, 30.19], [5.46, 5.1, 27.76], [2.6, 3.39, 37.93], [3.56, 1.81, 35.49], [2.6, 3.4, 32.87], [3.53, 1.78, 30.12], [2.67, 3.56, 27.09], [5.39, 8.15, 37.93], [0.77, 6.57, 35.49], [5.39, 8.15, 32.87], [0.79, 6.56, 30.31], [5.3, 8.25, 27.96], [2.6, 6.56, 37.93], [3.56, 4.98, 35.49], [2.6, 6.57, 32.87], [3.6, 4.87, 30.16], [2.62, 6.62, 27.82], [2.6, 9.74, 37.93], [3.56, 8.15, 35.49], [2.6, 9.74, 32.87], [3.55, 8.09, 30.39], [2.51, 9.68, 27.98]], "largest_force_eV_per_A": 0.049}, "notes_on_the_results": {"warnings": ["BaSrTi₂O₆'s bare levels, and so the dipole, are those of its partly filled plane, and may be far from a real surface's. So may the line-up, where the crystals hardly bond.", "The Fermi level has reached r²SCAN's own conduction band, whose carriers hold it back, so the barriers are less sure. The edges are read just behind the relaxed atoms."]}, "run_times": ["structure search with the learned potential PET-MAD and D3 (190 atoms): 546 s on 16 vCPUs (AMD EPYC).", "r²SCAN+rVV10 potentials and edges of a bulk crystal in our DFT code (10 atoms): 10 s on 16 vCPUs (AMD EPYC).", "HSE06 band edges of a bulk crystal in our DFT code (10 atoms): 11 s on 16 vCPUs (AMD EPYC).", "r²SCAN+rVV10 relaxation of a slab in our DFT code, 3 runs (50 to 190 atoms): 166 to 1,285 s each on 16 vCPUs (AMD EPYC, Intel Xeon).", "r²SCAN+rVV10 single point of a slab in our DFT code, 3 runs (50 to 190 atoms): 121 to 693 s each on 16 vCPUs (Intel Xeon)."]}